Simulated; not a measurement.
{"formula": "Ca7TaSi2N9", "space_group": "P2_1/m", "property": "Bader charges", "method": {"name": "r²SCAN, with Bader's analysis of the density", "program": "our DFT code", "known_error": "In our tests on over 100 crystals, our DFT code's and VASP's mean charges of an element differed by 0.01 e in the median, and by about 0.3 e at most, in perchlorates, where our DFT code's match a calculation with all the electrons."}, "notes": ["Sites are numbered by element in the order of the structure's list, and are given only where an element's atoms differ by 0.05 e or more.", "A Bader charge is not an oxidation state: in a salt it's usually smaller, and in an alloy it also counts how the atoms share the space.", "Our own script averages the atoms' charges, and gives any maximum of the density on a bond between two like atoms of a non-metal or metalloid to those atoms.", "The values leave out spin–orbit coupling.", "The remaining notes are on the crystal's structure and ground state.", "The gap in r²SCAN is typically 20 to 30% too narrow, by our tests."], "values": {"mean_charges_e": {"Ca": 1.48, "Ta": 2.38, "Si": 3.1, "N": -2.1}, "charges_of_unlike_sites_e": {"Ca1": 1.43, "Ca2": 1.49, "Ca3": 1.47, "Ca4": 1.49, "N1": -2.34, "N2": -1.75, "N3": -2.35, "N4": -1.87, "N5": -2.21, "N6": -2.16}, "mean_basin_volumes_Å3": {"Ca": 12.5, "Ta": 11.9, "Si": 3.4, "N": 17.8}}, "structure": {"cell": {"a": 6.024, "b": 9.882, "c": 8.957, "beta": 91.92}, "sites": [["Ca", "2e", 0.091, 0.25, 0.1994], ["Ca", "4f", 0.0683, 0.5775, 0.1694], ["Ca", "4f", 0.2481, 0.0784, 0.505], ["Ca", "4f", 0.4318, 0.5569, 0.8339], ["Ta", "2e", 0.7202, 0.25, 0.4395], ["Si", "2e", 0.3235, 0.25, 0.9378], ["Si", "2e", 0.5415, 0.25, 0.7225], ["N", "2e", 0.2474, 0.25, 0.7407], ["N", "2e", 0.443, 0.25, 0.3331], ["N", "2e", 0.6198, 0.25, 0.9157], ["N", "4f", 0.1158, 0.5987, 0.6572], ["N", "4f", 0.2325, 0.1005, 0.0178], ["N", "4f", 0.3645, 0.6109, 0.371]], "relaxed_in": "r²SCAN", "starting_structure": "a guess, made by putting other elements into another crystal's structure, and relaxing or resizing it with learned potentials"}, "ground_state": {"method": "r²SCAN", "program": "our DFT code", "energy_above_hull_meV_per_atom": 0, "magnetic_order": "none"}, "run_times": {"this_property": ["Our DFT code, r²SCAN single point with Bader charges (38 atoms, 72 k-points): 33 s on 16 vCPUs (AMD EPYC)."]}}